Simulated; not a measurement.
{"formula": "Mo2TcSe4", "space_group": "P-1", "property": "orbital make-up of the electronic states", "method": {"name": "r²SCAN, with Löwdin's projections of the states", "program": "our DFT code", "known_error": "In our tests on 61 crystals, our DFT code and VASP agreed within 0.05 eV on a centre and 1 point on a share nine times in ten, but another choice of orbitals often changes a share by 10 to 60% of itself, and typically moves a centre by 0.1 eV, or by 0.3 for an early metal's d and 0.7 for a metal's p."}, "notes": ["Our DFT code projects the states on free atoms' orbitals, made orthogonal by Löwdin's method, and our own script averages over energy, so counts and shares are approximate.", "A shell's centre is the mean energy of the middle 80% of its filled states, over all its element's atoms, and its marks are the means around their 10% and 90% points. Its count includes its share of the bonds, so a formally empty shell has one too.", "Energies are from the Fermi level, and states are counted down to −12 eV, or −17 for Mo 4d and Se 4p. A shell may have gaps between its marks, so its centre is a mean and needn't be a level. Weight in a distant band can pull a mark far out, and the centre too.", "Densities of states are of both spins, and are converged to about 5%, except beside narrow peaks and in dips. Those at the Fermi level are averaged over about 0.1 eV, so beside a steep edge they take in its tail.", "The rest of the states lies in shells that aren't named, such as most elements' outer s, or in no orbital, as between the atoms. Most metals' empty p shells aren't projected on, so their neighbours' counts and shares take in part of that weight.", "These states are calculated without spin–orbit coupling, which would split Se 4p."], "caution": "The crystal's structure or ground state is in some doubt; see the notes after the results.", "values": {"filled_shells": {"Mo 4d": {"electrons_per_atom": 5.1, "centre_eV": -2.73, "lower_mark_eV": -6.4, "upper_mark_eV": -0.7}, "Tc 4d": {"electrons_per_atom": 5.9, "centre_eV": -2.51, "lower_mark_eV": -5.0, "upper_mark_eV": -0.6}, "Se 4p": {"electrons_per_atom": 4.3, "centre_eV": -3.14, "lower_mark_eV": -5.3, "upper_mark_eV": -1.0}}, "states_at_the_fermi_level_per_eV_per_atom": 0.14, "mean_states_per_eV_per_atom_in_ranges_from_the_fermi_level": {"−1.5 to 0 eV": 0.75, "−0.3 to 0 eV": 0.25, "0 to 0.3 eV": 0.41, "0 to 1.5 eV": 0.14}, "shares_at_the_fermi_level_percent": {"Mo 4d": 48, "Se 4p": 39, "Tc 4d": 9, "the rest": 4}, "states_at_the_fermi_level_per_eV_per_atom_of_its_element": {"Mo 4d": 0.25, "Tc 4d": 0.09, "Se 4p": 0.098}}, "structure": {"cell": {"a": 6.703, "b": 6.77, "c": 6.829, "alpha": 93.83, "beta": 91.89, "gamma": 93.55}, "sites": [["Mo", "2i", 0.0521, 0.4141, 0.2361], ["Mo", "2i", 0.0905, 0.7644, 0.4561], ["Tc", "2i", 0.253, 0.4529, 0.5816], ["Se", "2i", 0.1124, 0.2716, 0.869], ["Se", "2i", 0.2311, 0.1279, 0.3704], ["Se", "2i", 0.2782, 0.7891, 0.7792], ["Se", "2i", 0.3829, 0.6193, 0.274]], "relaxed_in": "r²SCAN", "starting_structure": "a guess, made by putting other elements into another crystal's structure, and relaxing or resizing it with learned potentials"}, "ground_state": {"method": "r²SCAN", "program": "our DFT code", "energy_above_hull_meV_per_atom": 0, "magnetic_order": "none"}, "notes_on_the_results": {"notes": ["Within 1.5 eV of the Fermi level the density of states, per eV and atom and averaged over about 0.1 eV, is highest (1.05) at the lower end of that range. Unaveraged, it is under 0.002, as in a gap or a very light band, from about +0.46 to +1.21 eV.", "The remaining notes are on the crystal's structure and ground state.", "The ground state's bands, in r²SCAN, touch or overlap only slightly, and that functional can close a real gap."]}, "run_times": {"this_property": ["Our DFT code, r²SCAN single point with density of states (14 atoms, 180 k-points, 10×10×10 k-mesh for the density of states): 3.4 min on 16 vCPUs (Intel Xeon)."]}}